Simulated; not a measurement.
{"material": "F-43m ZnTe(100) on Pbcm CaNb₂O₄(100)", "family": "junctions of semiconductors and insulators", "design": {"substrate": "CaNb2O4", "film": "ZnTe", "fit": 1}, "method": "One abrupt interface between two stoichiometric slabs in vacuum, at 0 K, with the film strained to the substrate. Indices are on the axes of each space group's standard setting. Each crystal was relaxed beforehand in r²SCAN+rVV10 in VASP. The learned potential PET-MAD ranked its faces and endings, and with D3 chose the arrangement, and but for magnetic metals and some other magnets set the film's thinning and inner displacements and each slab's far face, which DFT holds as they are. r²SCAN+rVV10 in our DFT code (PAW, 480 eV, dipole correction) relaxed up to 6 Å on each side of the interface, and the same atoms of each slab alone, for up to three pairs of endings. The values are those of the pair with the highest work of separation less the cost of its two cuts, which is the potential's less what the bare slabs gain in DFT. Band edges are those of the unstrained bulk crystals in HSE06, plus any spin–orbit shift from r²SCAN in VASP, lined up by the atoms' potentials in each slab's middle, and followed to the interface along any field there.", "check_against_measurements": {"summary": "The valence offsets were compared with published measurements on 103 pairs, whatever face was measured, and the conduction offsets on 40, many of them derived from measured gaps. They were 0.91 and 0.93 eV off (root mean square). Half of the valence offsets were within 0.38 eV, but 19 missed by over 1 eV, and the worst by 3.9 eV. Sorted afterwards, those with a face that is said to be made neutral by a partly filled plane, or with a warning of a field, did no better than predicting no change, and those with a gap of over 6 eV were about 1.2 eV off. The work and the dipole are unchecked. About a fifth of the library was added after this comparison: most of its magnets, ordered alloys and semimetals, every crystal of over 24 atoms, and those with Pr, Nd or a noble gas.", "properties": {"valence offset": {"bar": "missed, with a mean error in a change of 0.92 eV, against a bar of 0.35 and 1.76 for predicting no change", "least_change_taken_as_resolved": "0.95 eV"}, "conduction offset": {"bar": "missed, with a mean error in a change of 0.70 eV, against a bar of 0.35 and 1.42 for predicting no change", "least_change_taken_as_resolved": "0.95 eV"}}}, "known_limit": "Our DFT code often warns that a k-mesh, which is shifted off Γ, lacks the crystal's symmetry. For 107 bulk crystals with that warning, the HSE06 gaps were within 0.1 eV of VASP's. Its effect on the slabs is untested.", "warnings": ["Only those faces of CaNb₂O₄ that have small cells were tried, so it may have one of lower energy.", "Nothing tests how far the two crystals would react in time, or whether this interface could be grown. Other faces, endings or oxygen contents can give very different values."], "caution": "Some of these results are doubtful; see the notes after them.", "substrate": {"formula": "CaNb2O4", "space_group": "Pbcm", "lattice_lengths_A": [5.048, 11.88, 5.831], "face": "(100)", "cells_in_the_ending": 1, "outer_planes_before_relaxing": "Nb₂, O₄ at 0.8 Å, Ca₂Nb₂ at 2.4 Å (the cut goes through a plane of O₈, and leaves it partly filled, with O₄)", "on_the_relaxed_bare_face": "each element's outermost atom lies at a depth of 0.0 Å for Nb, 0.7 Å for O and 2.3 Å for Ca", "hse06_gap_eV": 2.09, "r2scan_rvv10_gap_without_spin_orbit_coupling_eV": 1.5, "spin_orbit_coupling_included": true, "bare_ionisation_energy_eV": 4.18, "bare_electron_affinity_eV": 2.08}, "film": {"formula": "ZnTe", "space_group": "F-43m", "lattice_lengths_A": [6.085, 6.085, 6.085], "face": "(100)", "cells_in_the_ending": 2, "outer_planes_before_relaxing": "Zn, Te₂ at 1.5 Å", "on_the_relaxed_bare_face": "each element's outermost atom lies at a depth of 0.0 Å for Zn and 0.1 Å for Te", "note": "The lattice lengths are the unstrained crystal's, and the bare levels the strained film's.", "hse06_gap_eV": 2.03, "r2scan_rvv10_gap_without_spin_orbit_coupling_eV": 1.83, "spin_orbit_coupling_included": true, "bare_ionisation_energy_eV": 5.11, "bare_electron_affinity_eV": 3.07}, "fit": "4 cells of ZnTe(100) on 1 of CaNb₂O₄(100), with [010] along [001], in 69.3 Å² and 188 atoms; the film is strained by −2.4% and −4.2% in the plane and +3.7% along its normal", "values": {"valence_offset_eV": -0.83, "conduction_offset_eV": -0.89, "work_of_separation_J_per_m2": 0.93, "shortest_distance_across_A": 2.52, "interface_dipole_eV": 0.1, "alignment": "staggered (type II), with the lower conduction edge in ZnTe and the higher valence edge in CaNb₂O₄"}, "standard_errors": {"valence_offset_eV": 0.05, "conduction_offset_eV": 0.05, "interface_dipole_eV": 0.05}, "definitions": {"valence_offset_eV": "The film's valence edge less the substrate's.", "conduction_offset_eV": "The film's conduction edge less the substrate's.", "work_of_separation_J_per_m2": "The energy to part the interface into two relaxed slabs, with the film still strained.", "shortest_distance_across_A": "The shortest distance between an atom of the substrate and one of the film.", "interface_dipole_eV": "How far joining raises the film's levels against the substrate's, from where a common vacuum level puts them.", "standard_errors": "Rough allowances for tied endings, a field in a slab, charge in r²SCAN's bands or a semimetal's gap on the k-mesh. They aren't statistical, and leave out the method's own error."}, "search": ["the learned potential PET-MAD, with D3's dispersion, relaxed 32 placings of 4 pairs of endings, and has a work of separation of 1.00 J/m² for this one", "CaNb₂O₄ ends, before relaxing and in one cell of its face, in Nb₂, O₄ at 0.8 Å, Ca₂Nb₂ at 2.4 Å (the cut goes through a plane of O₈, and leaves it partly filled, with O₄)", "ZnTe(100) is made neutral by a partly filled outer plane, and ends, before relaxing and in 2 cells of its face, in Zn, Te₂ at 1.5 Å"], "other_endings": ["in the same DFT with ZnTe ending in Te, Zn₂ at 1.5 Å, which ranks 0.10 J/m² behind: valence offset −0.17 eV, conduction offset −0.23 eV, dipole +1.82 eV and work of separation 1.04 J/m², with a bare ionisation energy of 6.17 eV for ZnTe and Zn–Nb nearest across (its joined cell's furthest atom, of Zn, moved 0.79 Å; less sure, for a field in a slab and states deep in a bare slab's gap)", "in the same DFT with CaNb₂O₄ ending in Nb₂, O₄ at 0.8 Å, Ca₂ at 1.8 Å, Nb₂ at 2.5 Å (the cut goes through a plane of O₈, and leaves it partly filled, with O₄), which ranks 0.20 J/m² behind: valence offset −0.80 eV, conduction offset −0.86 eV, dipole +1.00 eV and work of separation 0.96 J/m², with a bare ionisation energy of 3.31 eV for CaNb₂O₄ and Zn–O nearest across (its joined cell's furthest atom, of Zn, moved 1.91 Å; less sure, for a field in a slab, next to no gap in the joined cell, states deep in a bare slab's gap, a rearranged joined cell and a rearranged bare slab)"], "bonding": "shortest distance across 2.52 Å (Zn–O, the film's atom first); contacts within 1.17 times their covalent radii and 0.7 Å of both atoms' shortest: Zn–Nb 4.3 per nm² at 2.78–2.86 Å, Te–Nb 5.8 per nm² at 2.86–3.31 Å", "structure": {"cell_A": [[5.831, 0.0, 0.0], [0.0, 11.88, 0.0], [0.0, 0.0, 57.6]], "symbols": "Nb Nb O O O O Ca Ca Nb Nb O O O O O O O O Nb Nb Ca Ca Nb Nb O O O O O O O O Nb Nb Ca Ca Nb Nb O O O O O O O O Nb Nb Ca Ca Nb Nb O O O O O O O O Nb Nb Ca Ca Nb Nb O O O O O O O O Nb Nb Ca Ca Nb Nb O O O O O O O O Nb Nb Ca Ca Nb Nb O O O O O O O O Nb Nb Ca Ca Nb Nb O O O O O O O O Nb Nb Ca Ca Nb Nb O O O O O O O O Nb Nb Ca Ca O O O O Nb Nb Zn Te Te Zn Zn Te Te Zn Zn Te Te Zn Zn Te Te Zn Zn Te Te Zn Zn Te Te Zn Zn Te Te Zn Zn Te Te Zn Zn Te Te Zn Zn Te Te Zn Zn Te Te Zn Zn Te Te Zn", "substrate_atoms": 140, "positions_from_the_learned_potential_A": [[0.0, 8.91, 6.55], [2.92, 8.91, 6.55], [4.37, 7.62, 7.19], [1.46, 10.2, 7.2], [4.37, 10.25, 7.22], [1.46, 7.57, 7.22], [4.37, 0.11, 8.87], [1.46, 5.83, 8.87], [4.37, 8.88, 8.93], [1.46, 8.94, 8.93], [2.9, 1.63, 9.77], [0.01, 1.63, 9.77], [2.92, 4.32, 9.77], [5.82, 4.31, 9.77], [2.94, 10.24, 9.76], [5.81, 10.24, 9.76], [2.89, 7.58, 9.76], [0.02, 7.58, 9.75], [1.46, 3.02, 10.54], [4.37, 2.92, 10.54], [1.46, 11.85, 10.71], [4.37, 5.97, 10.7], [5.83, 8.91, 11.47], [2.91, 8.91, 11.47], [1.46, 1.71, 12.19], [4.37, 4.23, 12.19], [1.46, 4.27, 12.2], [4.38, 1.67, 12.2], [4.37, 7.6, 12.29], [1.46, 10.22, 12.29], [4.37, 10.18, 12.31], [1.46, 7.64, 12.3], [0.0, 2.97, 13.03], [2.92, 2.97, 13.03], [4.37, 0.04, 13.8], [1.46, 5.9, 13.8], [4.37, 8.87, 13.97], [1.46, 8.95, 13.97], [2.89, 1.64, 14.73], [0.03, 1.64, 14.73], [2.94, 4.3, 14.73], [5.8, 4.3, 14.73], [2.94, 10.24, 14.81], [5.8, 10.24, 14.81], [2.89, 7.58, 14.81], [0.03, 7.58, 14.81], [1.46, 3.01, 15.58], [4.37, 2.93, 15.58], [1.46, 11.84, 15.74], [4.37, 5.98, 15.74], [0.0, 8.91, 16.51], [2.92, 8.91, 16.51], [1.46, 1.7, 17.23], [4.37, 4.24, 17.23], [1.46, 4.28, 17.26], [4.37, 1.66, 17.26], [4.37, 7.6, 17.33], [1.46, 10.22, 17.33], [4.37, 10.18, 17.36], [1.46, 7.64, 17.36], [0.0, 2.97, 18.08], [2.92, 2.97, 18.08], [4.37, 0.04, 18.85], [1.46, 5.9, 18.85], [4.37, 8.87, 19.02], [1.46, 8.95, 19.02], [2.89, 1.64, 19.78], [0.03, 1.64, 19.78], [2.94, 4.3, 19.78], [5.8, 4.3, 19.78], [2.94, 10.24, 19.86], [5.8, 10.24, 19.86], [2.89, 7.58, 19.86], [0.03, 7.58, 19.86], [1.46, 3.01, 20.62], [4.37, 2.93, 20.62], [1.46, 11.84, 20.79], [4.37, 5.98, 20.79], [0.0, 8.91, 21.56], [2.92, 8.91, 21.56], [1.46, 1.7, 22.28], [4.37, 4.24, 22.28], [1.46, 4.28, 22.31], [4.37, 1.66, 22.31], [4.37, 7.6, 22.38], [1.46, 10.22, 22.38], [4.37, 10.18, 22.41], [1.46, 7.64, 22.41], [0.0, 2.97, 23.13], [2.92, 2.97, 23.13], [4.37, 0.04, 23.9], [1.46, 5.9, 23.9], [4.37, 8.87, 24.06], [1.46, 8.95, 24.06], [2.89, 1.64, 24.83], [0.03, 1.64, 24.83], [2.94, 4.3, 24.83], [5.8, 4.3, 24.83], [2.94, 10.24, 24.91], [5.8, 10.24, 24.91], [2.89, 7.58, 24.91], [0.03, 7.58, 24.91], [1.46, 3.01, 25.67], [4.37, 2.93, 25.67], [1.46, 11.84, 25.83], [4.37, 5.98, 25.83], [0.0, 8.91, 26.61], [2.92, 8.91, 26.61], [1.46, 1.7, 27.32], [4.37, 4.24, 27.32], [1.46, 4.28, 27.34], [4.37, 1.66, 27.34], [4.37, 7.61, 27.43], [1.46, 10.2, 27.44], [4.37, 10.16, 27.46], [1.46, 7.65, 27.45], [0.0, 2.97, 28.15], [2.92, 2.97, 28.15], [4.37, 0.03, 28.95], [1.47, 5.91, 28.95], [4.37, 8.85, 29.11], [1.46, 8.95, 29.11], [2.9, 1.64, 29.84], [0.02, 1.64, 29.84], [2.95, 4.3, 29.86], [5.81, 4.3, 29.86], [2.92, 10.24, 29.88], [5.82, 10.24, 29.87], [2.92, 7.56, 29.87], [0.01, 7.56, 29.87], [1.46, 2.99, 30.66], [4.38, 2.94, 30.69], [1.44, 11.7, 30.91], [4.39, 6.07, 30.91], [1.44, 1.66, 32.26], [4.4, 4.24, 32.34], [1.45, 4.17, 32.33], [4.38, 1.72, 32.32], [0.03, 2.91, 33.19], [2.91, 2.95, 33.17], [5.52, 9.04, 51.05], [3.82, 10.76, 51.0], [1.38, 1.38, 51.01], [2.6, 9.03, 49.36], [5.52, 0.13, 49.36], [1.14, 10.51, 47.77], [4.08, 1.62, 47.77], [5.52, 9.04, 46.19], [2.61, 0.13, 46.19], [4.06, 10.52, 44.61], [1.15, 1.61, 44.61], [2.61, 9.04, 43.04], [5.52, 0.13, 43.04], [1.15, 10.52, 41.46], [4.06, 1.61, 41.46], [5.52, 9.04, 39.88], [2.61, 0.13, 39.88], [3.99, 10.43, 38.27], [1.09, 1.5, 38.31], [2.61, 9.03, 36.48], [5.58, 11.67, 36.71], [1.07, 10.42, 34.86], [4.22, 1.77, 35.45], [1.6, 1.07, 34.79], [5.52, 3.1, 51.05], [3.82, 4.82, 51.0], [1.38, 7.32, 51.01], [2.6, 3.09, 49.36], [5.52, 6.07, 49.36], [1.14, 4.57, 47.77], [4.08, 7.56, 47.77], [5.52, 3.1, 46.19], [2.61, 6.07, 46.19], [4.06, 4.58, 44.61], [1.15, 7.55, 44.61], [2.61, 3.1, 43.04], [5.52, 6.07, 43.04], [1.15, 4.58, 41.46], [4.06, 7.55, 41.46], [5.52, 3.1, 39.88], [2.61, 6.07, 39.88], [4.12, 4.69, 38.35], [1.21, 7.62, 38.26], [2.59, 3.15, 37.01], [5.41, 6.34, 36.73], [0.97, 4.48, 35.42], [4.23, 7.67, 34.83], [3.23, 5.38, 34.6]], "relaxed_positions_A": [[0.0, 8.91, 6.55], [2.92, 8.91, 6.55], [4.37, 7.62, 7.19], [1.46, 10.2, 7.2], [4.37, 10.25, 7.22], [1.46, 7.57, 7.22], [4.37, 0.11, 8.87], [1.46, 5.83, 8.87], [4.37, 8.88, 8.93], [1.46, 8.94, 8.93], [2.9, 1.63, 9.77], [0.01, 1.63, 9.77], [2.92, 4.32, 9.77], [5.82, 4.31, 9.77], [2.94, 10.24, 9.76], [5.81, 10.24, 9.76], [2.89, 7.58, 9.76], [0.02, 7.58, 9.75], [1.46, 3.02, 10.54], [4.37, 2.92, 10.54], [1.46, 11.85, 10.71], [4.37, 5.97, 10.7], [5.83, 8.91, 11.47], [2.91, 8.91, 11.47], [1.46, 1.71, 12.19], [4.37, 4.23, 12.19], [1.46, 4.27, 12.2], [4.38, 1.67, 12.2], [4.37, 7.6, 12.29], [1.46, 10.22, 12.29], [4.37, 10.18, 12.31], [1.46, 7.64, 12.3], [0.0, 2.97, 13.03], [2.92, 2.97, 13.03], [4.37, 0.04, 13.8], [1.46, 5.9, 13.8], [4.37, 8.87, 13.97], [1.46, 8.95, 13.97], [2.89, 1.64, 14.73], [0.03, 1.64, 14.73], [2.94, 4.3, 14.73], [5.8, 4.3, 14.73], [2.94, 10.24, 14.81], [5.8, 10.24, 14.81], [2.89, 7.58, 14.81], [0.03, 7.58, 14.81], [1.46, 3.01, 15.58], [4.37, 2.93, 15.58], [1.46, 11.84, 15.74], [4.37, 5.98, 15.74], [0.0, 8.91, 16.51], [2.92, 8.91, 16.51], [1.46, 1.7, 17.23], [4.37, 4.24, 17.23], [1.46, 4.28, 17.26], [4.37, 1.66, 17.26], [4.37, 7.6, 17.33], [1.46, 10.22, 17.33], [4.37, 10.18, 17.36], [1.46, 7.64, 17.36], [0.0, 2.97, 18.08], [2.92, 2.97, 18.08], [4.37, 0.04, 18.85], [1.46, 5.9, 18.85], [4.37, 8.87, 19.02], [1.46, 8.95, 19.02], [2.89, 1.64, 19.78], [0.03, 1.64, 19.78], [2.94, 4.3, 19.78], [5.8, 4.3, 19.78], [2.94, 10.24, 19.86], [5.8, 10.24, 19.86], [2.89, 7.58, 19.86], [0.03, 7.58, 19.86], [1.46, 3.01, 20.62], [4.37, 2.93, 20.62], [1.46, 11.84, 20.79], [4.37, 5.98, 20.79], [0.0, 8.91, 21.56], [2.92, 8.91, 21.56], [1.46, 1.7, 22.28], [4.37, 4.24, 22.28], [1.46, 4.28, 22.31], [4.37, 1.66, 22.31], [4.37, 7.6, 22.38], [1.46, 10.22, 22.38], [4.37, 10.18, 22.41], [1.46, 7.64, 22.41], [0.0, 2.97, 23.13], [2.92, 2.97, 23.13], [4.37, 0.04, 23.9], [1.46, 5.9, 23.9], [4.37, 8.87, 24.06], [1.46, 8.95, 24.06], [2.89, 1.64, 24.83], [0.03, 1.64, 24.83], [2.94, 4.3, 24.83], [5.8, 4.3, 24.83], [2.94, 10.24, 24.91], [5.8, 10.24, 24.91], [2.89, 7.58, 24.91], [0.03, 7.58, 24.91], [1.46, 3.01, 25.67], [4.37, 2.93, 25.67], [1.46, 11.84, 25.83], [4.37, 5.98, 25.83], [0.0, 8.91, 26.61], [2.92, 8.91, 26.61], [1.46, 1.7, 27.31], [4.37, 4.25, 27.31], [1.46, 4.29, 27.34], [4.37, 1.66, 27.34], [4.37, 7.63, 27.43], [1.46, 10.19, 27.44], [4.37, 10.15, 27.47], [1.46, 7.67, 27.47], [-0.0, 2.98, 28.16], [2.91, 2.98, 28.16], [4.37, 0.03, 28.95], [1.46, 5.9, 28.95], [4.37, 8.86, 29.14], [1.46, 8.94, 29.14], [2.88, 1.63, 29.84], [0.02, 1.64, 29.84], [2.94, 4.32, 29.87], [5.8, 4.31, 29.86], [2.92, 10.24, 29.87], [5.83, 10.24, 29.87], [2.92, 7.57, 29.88], [0.01, 7.57, 29.87], [1.45, 2.99, 30.68], [4.37, 2.94, 30.7], [1.46, 11.76, 30.82], [4.39, 6.04, 30.84], [1.45, 1.64, 32.27], [4.38, 4.26, 32.4], [1.43, 4.18, 32.34], [4.36, 1.68, 32.27], [-0.0, 2.88, 33.18], [2.9, 2.92, 33.17], [5.53, 9.01, 51.04], [3.84, 10.73, 50.99], [1.39, 1.36, 50.99], [2.62, 9.01, 49.35], [5.54, 0.1, 49.35], [1.15, 10.49, 47.76], [4.09, 1.6, 47.76], [5.54, 9.01, 46.18], [2.62, 0.1, 46.18], [4.08, 10.5, 44.6], [1.16, 1.59, 44.6], [2.62, 9.01, 43.02], [5.54, 0.1, 43.02], [1.16, 10.5, 41.44], [4.08, 1.59, 41.44], [5.54, 9.01, 39.87], [2.62, 0.1, 39.87], [3.99, 10.39, 38.29], [1.11, 1.5, 38.31], [2.62, 9.03, 36.45], [5.6, 11.66, 36.76], [1.05, 10.41, 34.88], [4.22, 1.63, 35.35], [1.46, 1.09, 34.72], [5.53, 3.07, 51.04], [3.84, 4.79, 50.99], [1.39, 7.3, 50.99], [2.62, 3.07, 49.35], [5.54, 6.04, 49.35], [1.15, 4.55, 47.76], [4.09, 7.54, 47.76], [5.54, 3.07, 46.18], [2.62, 6.04, 46.18], [4.08, 4.56, 44.6], [1.16, 7.53, 44.6], [2.62, 3.07, 43.02], [5.54, 6.04, 43.02], [1.16, 4.56, 41.44], [4.08, 7.53, 41.44], [5.54, 3.07, 39.87], [2.62, 6.04, 39.87], [4.13, 4.66, 38.32], [1.23, 7.61, 38.25], [2.66, 3.07, 36.92], [5.44, 6.33, 36.71], [0.99, 4.45, 35.39], [4.26, 7.68, 34.8], [3.1, 5.49, 34.41]], "largest_force_eV_per_A": 0.052}, "notes_on_the_results": {"warnings": ["The slab of CaNb₂O₄ carries a field, by which its levels are put 0.36 eV higher at the interface than in its middle. The values are less sure for that.", "Alone, the slab of CaNb₂O₄ has states deep in its gap, as a face that isn't fully reconstructed does. Its bare levels, the dipole and the work may therefore be far from a real surface's, and so may the line-up where the crystals hardly bond.", "ZnTe's bare levels, and so the dipole, are those of its partly filled plane, and may be far from a real surface's. So may the line-up, where the crystals hardly bond.", "The joined cell has rearranged, moving an atom of Zn in ZnTe by 1.9 Å, and another search could end elsewhere.", "Alone, the slab of ZnTe has rearranged, moving an atom of Zn by 1.5 Å. Its bare levels are that slab's, and the work is measured against it."]}, "run_times": ["structure search with the learned potential PET-MAD and D3 (188 atoms): 400 s on 16 vCPUs (AMD EPYC).", "r²SCAN+rVV10 potentials and edges of a bulk crystal in our DFT code, 2 runs (2 to 28 atoms): 4 to 12 s each on 16 vCPUs (AMD EPYC, Intel Xeon).", "HSE06 band edges of a bulk crystal in our DFT code (28 atoms): 9 s on 60 vCPUs (AMD EPYC).", "HSE06 band edges of a bulk crystal in our DFT code (2 atoms): 26 s on 16 vCPUs (Intel Xeon).", "r²SCAN+rVV10 relaxation of a slab in our DFT code, 7 runs (48 to 188 atoms): 33 to 1,919 s each on 16 vCPUs (AMD EPYC, Intel Xeon).", "r²SCAN+rVV10 single point of a slab in our DFT code, 7 runs (48 to 188 atoms): 22 to 494 s each on 16 vCPUs (AMD EPYC, Intel Xeon)."]}